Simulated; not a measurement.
{"material": "Pnma PtGe(011) on P-3m1 Pr₂O₃(01-11)", "family": "metals on semiconductors and insulators", "design": {"substrate": "Pr2O3", "film": "PtGe", "fit": 1}, "method": "One abrupt interface between two stoichiometric slabs in vacuum, at 0 K, with the film strained to the substrate. Indices are on the axes of each space group's standard setting. Each crystal was relaxed beforehand in r²SCAN+rVV10 in VASP. The learned potential PET-MAD ranked its faces and endings, and with D3 chose the arrangement, and but for magnetic metals and some other magnets set the film's thinning and inner displacements and each slab's far face, which DFT holds as they are. r²SCAN+rVV10 in our DFT code (PAW, 480 eV, dipole correction) relaxed up to 6 Å on each side of the interface, and the same atoms of each slab alone, for up to three pairs of endings. The values are those of the pair with the highest work of separation less the cost of its two cuts, which is the potential's less what the bare slabs gain in DFT. Band edges are those of the unstrained bulk crystals in HSE06, plus any spin–orbit shift from r²SCAN in VASP, lined up by the atoms' potentials in each slab's middle, and followed to the interface along any field there.", "check_against_measurements": {"summary": "The barriers were compared with published measurements on 249 pairs, whatever face was measured and with a pair's two barriers related by its measured gap, and were 0.45 eV off for electrons and 0.53 for holes (root mean square), with the largest misses on wide gaps. Their differences between two substrates under one metal beat predicting none, though for electrons only narrowly without the gaps of over 5 eV, but those between two metals on one substrate didn't: they were 0.44 eV off against 0.38, though 70% of those measured at 0.2 eV or more had the right sign. The works were compared with those of 62 pairs, mostly from liquid drops on ceramics or glass and then raised by 28% (the median by which the solid metals' calculated surface energies exceed their liquids' measured surface tensions), and were 0.76 J/m² too high on average, most of all on nitrides, SiC and diamond, and their differences were worse than predicting none (1.04 against 0.54 J/m²). The dipole is unchecked. Where two metals' barriers were calculated to differ by 0.65 eV or more, the measured difference was typically a third of that, so a ranking of metals is the calculation's, and may not hold in real contacts. The 25 electron barriers that were calculated at 0.6 eV or less, with 1.5 eV or more for holes, were 0.5 eV too low on average. About a fifth of the library was added after this comparison: most of its magnets, ordered alloys and semimetals, every crystal of over 24 atoms, and those with Pr, Nd or a noble gas. Eleven electron barriers with those metals, seven of them Cr's, were then 0.77 eV off, or 0.43 without Cr on BN, which was 2.2 eV too low. Three more were stopped unfinished.", "properties": {"electron barrier": {"bar": "missed, with an error in a change of substrate of 0.63 eV, against a bar of 0.40 and 1.31 for predicting no change", "least_change_taken_as_resolved": "0.65 eV"}, "hole barrier": {"bar": "missed, with an error in a change of substrate of 0.80 eV, against a bar of 0.40 and 1.71 for predicting no change", "least_change_taken_as_resolved": "0.8 eV"}}, "failed": {"a barrier's change between two metals on one substrate": "an error of 0.44 eV, against a bar of 0.40 and 0.38 for predicting no change", "work of separation": "an error in a change of 1.04 J/m², against a bar of 0.45 and 0.54 for predicting no change"}}, "known_limit": "Against measurements of liquid metals on crystals with a gap, this method's works of separation did worse than predicting no change. They are those of ideal, clean faces, and can be many times the measured ones, above all on diamond, SiC and nitrides.", "warnings": ["The 4f electrons of Pr are held in the core, as for a trivalent atom, by pslibrary's PAW files with an added f projector that was set by agreement with VASP.", "In real Pr₂O₃, 4f levels can lie inside this gap, which may then be narrower by over 1 eV, with a higher valence edge, and neither code has them.", "Nothing tests how far the two crystals would react in time, or whether this interface could be grown. Other faces, endings or oxygen contents can give very different values."], "substrate": {"formula": "Pr2O3", "space_group": "P-3m1", "lattice_lengths_A": [3.882, 3.882, 6.031], "face": "(01-11)", "cells_in_the_ending": 1, "outer_planes_before_relaxing": "O, PrO at 0.8 Å, Pr at 1.2 Å, O at 1.8 Å", "on_the_relaxed_bare_face": "each element's outermost atom lies at a depth of 0.0 Å for O and 0.7 Å for Pr", "hse06_gap_eV": 5.2, "r2scan_rvv10_gap_without_spin_orbit_coupling_eV": 4.14, "spin_orbit_coupling_included": true, "bare_ionisation_energy_eV": 6.16, "bare_electron_affinity_eV": 0.97}, "film": {"formula": "PtGe", "space_group": "Pnma", "lattice_lengths_A": [5.757, 3.713, 6.092], "face": "(011)", "cells_in_the_ending": 1, "outer_planes_before_relaxing": "Ge₂, Pt₂ at 0.9 Å, Pt₂ at 1.3 Å, Ge₂ at 2.1 Å", "on_the_relaxed_bare_face": "each element's outermost atom lies at a depth of 0.0 Å for Ge and 1.1 Å for Pt", "note": "The lattice lengths are the unstrained crystal's, and the bare levels the strained film's.", "bare_work_function_eV": 4.89}, "fit": "2 cells of PtGe(011) on 3 of Pr₂O₃(01-11), with [11-1] along [10-1-1], in 80.4 Å² and 169 atoms; the film is strained by +1.1% and −3.2% in the plane and +0.7% along its normal", "values": {"electron_barrier_eV": 2.21, "hole_barrier_eV": 2.98, "work_of_separation_J_per_m2": 1.09, "shortest_distance_across_A": 1.84, "interface_dipole_eV": 1.71}, "standard_errors": {}, "definitions": {"electron_barrier_eV": "The substrate's conduction edge less the Fermi level.", "hole_barrier_eV": "The Fermi level less the substrate's valence edge.", "work_of_separation_J_per_m2": "The energy to part the interface into two relaxed slabs, with the film still strained.", "shortest_distance_across_A": "The shortest distance between an atom of the substrate and one of the film.", "interface_dipole_eV": "How far joining raises the film's levels against the substrate's, from where a common vacuum level puts them."}, "search": ["the learned potential PET-MAD, with D3's dispersion, relaxed 32 placings, and has a work of separation of 1.16 J/m² for this one", "Pr₂O₃ ends, before relaxing and in one cell of its face, in O, PrO at 0.8 Å, Pr at 1.2 Å, O at 1.8 Å", "PtGe ends, before relaxing and in one cell of its face, in Ge₂, Pt₂ at 0.9 Å, Pt₂ at 1.3 Å, Ge₂ at 2.1 Å", "the potential has no spin, and was given La in place of Pr"], "other_endings": [], "bonding": "shortest distance across 1.84 Å (Ge–O, the film's atom first); contacts within 1.17 times their covalent radii and 0.7 Å of both atoms' shortest: Ge–O 2.5 per nm² at 1.84 Å, Ge–Pr 2.5 per nm² at 3.21–3.30 Å, Pt–Pr 3.7 per nm² at 3.43–3.68 Å", "structure": {"cell_A": [[5.823, 6.905, 0.0], [-5.823, 6.905, 0.0], [0.0, 0.0, 46.08]], "symbols": "O Pr O Pr O O Pr O Pr O O Pr O Pr O O Pr O Pr O O Pr O Pr O O Pr O Pr O O Pr O Pr O O Pr O Pr O O Pr O Pr O O Pr O Pr O O Pr O Pr O O Pr O Pr O O Pr O Pr O O Pr O Pr O O Pr O Pr O O Pr O Pr O O Pr O Pr O O Pr O Pr O O Pr O Pr O O Pr O Pr O O Pr O Pr O Ge Ge Pt Pt Pt Pt Ge Ge Ge Ge Pt Pt Pt Pt Ge Ge Ge Ge Pt Pt Pt Pt Ge Ge Ge Ge Pt Pt Pt Pt Ge Ge Ge Ge Pt Pt Pt Pt Ge Ge Ge Ge Pt Pt Pt Pt Ge Ge Ge Ge Pt Pt Pt Pt Ge Ge Ge Ge Pt Pt Pt Pt Ge Ge", "substrate_atoms": 105, "positions_from_the_learned_potential_A": [[-0.0, 12.82, 6.6], [-3.88, 4.77, 7.21], [0.0, 9.71, 7.63], [1.94, 7.94, 7.75], [-3.88, 6.83, 8.43], [1.94, 11.19, 9.49], [-0.0, 10.02, 10.15], [1.94, 8.19, 10.34], [-3.88, 6.36, 10.71], [0.0, 12.13, 11.37], [-0.0, 9.5, 12.5], [1.94, 8.39, 13.16], [-3.88, 6.55, 13.42], [-0.0, 11.61, 13.67], [1.94, 10.49, 14.33], [1.94, 7.87, 15.44], [-3.88, 6.75, 16.1], [-0.0, 11.81, 16.35], [1.94, 9.97, 16.61], [0.0, 8.86, 17.27], [-3.88, 6.23, 18.37], [0.0, 12.02, 19.04], [1.94, 10.18, 19.29], [-0.0, 8.33, 19.54], [1.94, 7.22, 20.21], [0.03, 11.49, 21.36], [1.93, 10.36, 22.13], [0.03, 8.56, 22.45], [0.05, 13.61, 22.56], [-3.87, 5.51, 23.31], [1.89, 9.98, 24.56], [-0.04, 8.73, 25.09], [-1.88, 6.96, 24.95], [-3.94, 5.2, 25.64], [-0.18, 10.86, 26.37], [1.94, 5.92, 6.6], [3.88, 4.77, 7.21], [1.94, 2.8, 7.63], [-1.94, 7.94, 7.75], [3.88, 6.83, 8.43], [-1.94, 11.19, 9.49], [1.94, 3.12, 10.15], [-1.94, 8.19, 10.34], [3.88, 6.36, 10.71], [1.94, 5.23, 11.37], [1.94, 2.6, 12.5], [-1.94, 8.39, 13.16], [3.88, 6.55, 13.42], [1.94, 4.7, 13.67], [-1.94, 10.49, 14.33], [-1.94, 7.87, 15.44], [3.88, 6.75, 16.1], [1.94, 4.91, 16.35], [-1.94, 9.97, 16.61], [-3.88, 8.86, 17.27], [3.88, 6.23, 18.37], [1.94, 5.12, 19.04], [-1.94, 10.18, 19.29], [-3.88, 8.33, 19.54], [-1.94, 7.22, 20.21], [1.96, 4.55, 21.32], [-1.92, 10.34, 22.04], [-3.88, 8.52, 22.38], [1.93, 6.7, 22.5], [3.89, 5.56, 23.17], [-1.9, 9.89, 24.36], [-3.89, 8.82, 25.09], [-5.69, 6.94, 25.03], [3.75, 5.21, 25.43], [1.92, 4.02, 25.97], [-1.94, 5.92, 6.6], [-0.0, 4.77, 7.21], [-1.94, 2.8, 7.63], [-0.0, 1.03, 7.75], [0.0, 6.83, 8.43], [0.0, 4.28, 9.49], [-1.94, 3.12, 10.15], [-0.0, 1.28, 10.34], [0.0, 6.36, 10.71], [-1.94, 5.23, 11.37], [-1.94, 2.6, 12.5], [0.0, 1.49, 13.16], [-0.0, 6.55, 13.42], [-1.94, 4.7, 13.67], [0.0, 3.59, 14.33], [-0.0, 0.96, 15.44], [0.0, 6.75, 16.1], [-1.94, 4.91, 16.35], [-0.0, 3.07, 16.61], [3.88, 8.86, 17.27], [-0.0, 6.23, 18.37], [-1.94, 5.12, 19.04], [-0.0, 3.27, 19.29], [3.88, 8.33, 19.54], [0.0, 0.32, 20.21], [-1.98, 4.56, 21.34], [-0.0, 3.44, 22.0], [3.82, 8.57, 22.47], [-1.97, 6.69, 22.55], [0.0, 5.52, 23.12], [-0.03, 2.97, 24.32], [3.87, 8.77, 24.98], [1.89, 7.0, 24.94], [0.08, 5.19, 25.41], [-1.81, 3.94, 26.26], [0.92, 2.41, 39.48], [-3.95, 5.87, 39.48], [2.85, 3.78, 38.54], [-0.07, 0.33, 38.54], [-3.04, 7.88, 38.27], [0.01, 11.33, 38.27], [-1.14, 9.27, 37.46], [-1.89, 5.82, 37.47], [-4.77, 7.53, 36.37], [1.73, 4.08, 36.36], [-2.93, 8.96, 35.45], [-0.1, 12.41, 35.45], [-2.98, 6.08, 35.13], [-0.05, 9.53, 35.12], [-1.13, 7.48, 34.19], [-1.9, 10.93, 34.2], [1.01, 12.59, 33.21], [1.78, 2.24, 33.21], [-2.95, 7.1, 32.3], [-0.04, 3.64, 32.21], [2.79, 4.21, 31.93], [-0.02, 7.65, 31.93], [-1.16, 5.64, 31.02], [-1.85, 9.08, 31.06], [1.07, 3.93, 29.85], [-4.05, 7.45, 29.96], [3.0, 5.3, 29.04], [-0.16, 1.89, 29.04], [-2.92, 9.39, 28.85], [-0.1, 5.93, 28.75], [-0.87, 10.76, 28.07], [-2.01, 7.29, 27.83], [0.92, 9.32, 39.48], [1.87, 5.87, 39.48], [-2.97, 3.78, 38.54], [-0.07, 7.24, 38.54], [2.78, 7.88, 38.27], [0.01, 4.42, 38.27], [-1.14, 2.37, 37.46], [3.93, 5.82, 37.47], [1.06, 7.53, 36.37], [1.73, 10.99, 36.36], [2.89, 8.96, 35.45], [-0.1, 5.51, 35.45], [2.84, 6.08, 35.13], [-0.05, 2.62, 35.12], [4.69, 7.48, 34.19], [-1.9, 4.03, 34.2], [1.01, 5.69, 33.21], [1.78, 9.14, 33.21], [2.86, 7.09, 32.3], [-0.09, 10.53, 32.32], [-2.99, 4.23, 31.98], [0.01, 0.75, 31.92], [4.6, 5.64, 31.1], [-1.83, 2.18, 31.09], [0.99, 10.78, 30.06], [1.76, 7.24, 29.94], [-3.01, 5.33, 29.2], [-0.09, 8.7, 29.08], [2.75, 9.34, 29.0], [-0.03, 12.89, 28.99], [-1.32, 3.87, 28.03], [3.9, 7.35, 27.91]], "relaxed_positions_A": [[-0.0, 12.82, 6.6], [-3.88, 4.77, 7.21], [0.0, 9.71, 7.63], [1.94, 7.94, 7.75], [-3.88, 6.83, 8.43], [1.94, 11.19, 9.49], [-0.0, 10.02, 10.15], [1.94, 8.19, 10.34], [-3.88, 6.36, 10.71], [0.0, 12.13, 11.37], [0.0, 9.5, 12.5], [1.94, 8.39, 13.16], [-3.88, 6.55, 13.42], [0.0, 11.61, 13.67], [1.94, 10.49, 14.33], [1.94, 7.87, 15.44], [-3.88, 6.75, 16.1], [0.0, 11.81, 16.35], [1.94, 9.97, 16.61], [0.0, 8.86, 17.27], [-3.88, 6.23, 18.37], [0.0, 12.02, 19.04], [1.94, 10.18, 19.29], [0.0, 8.33, 19.54], [1.94, 7.22, 20.21], [0.03, 11.46, 21.32], [1.94, 10.34, 22.08], [0.04, 8.53, 22.38], [0.05, 13.56, 22.52], [-3.86, 5.5, 23.24], [1.9, 9.95, 24.47], [-0.01, 8.71, 25.0], [-1.88, 6.92, 24.96], [-3.94, 5.16, 25.55], [-0.16, 10.83, 26.32], [1.94, 5.92, 6.6], [3.88, 4.77, 7.21], [1.94, 2.8, 7.63], [-1.94, 7.94, 7.75], [3.88, 6.83, 8.43], [-1.94, 11.19, 9.49], [1.94, 3.12, 10.15], [-1.94, 8.19, 10.34], [3.88, 6.36, 10.71], [1.94, 5.23, 11.37], [1.94, 2.6, 12.5], [-1.94, 8.39, 13.16], [3.88, 6.55, 13.42], [1.94, 4.7, 13.67], [-1.94, 10.49, 14.33], [-1.94, 7.87, 15.44], [3.88, 6.75, 16.1], [1.94, 4.91, 16.35], [-1.94, 9.97, 16.61], [-3.88, 8.86, 17.27], [3.88, 6.23, 18.37], [1.94, 5.12, 19.04], [-1.94, 10.18, 19.29], [-3.88, 8.33, 19.54], [-1.94, 7.22, 20.21], [1.95, 4.52, 21.29], [-1.92, 10.35, 22.01], [-3.87, 8.51, 22.34], [1.93, 6.65, 22.46], [3.89, 5.55, 23.13], [-1.88, 9.87, 24.29], [-3.88, 8.8, 24.96], [-5.7, 6.91, 24.98], [3.75, 5.15, 25.38], [1.92, 3.97, 25.92], [-1.94, 5.92, 6.6], [-0.0, 4.77, 7.21], [-1.94, 2.8, 7.63], [-0.0, 1.03, 7.75], [0.0, 6.83, 8.43], [0.0, 4.28, 9.49], [-1.94, 3.12, 10.15], [-0.0, 1.28, 10.34], [0.0, 6.36, 10.71], [-1.94, 5.23, 11.37], [-1.94, 2.6, 12.5], [0.0, 1.49, 13.16], [0.0, 6.55, 13.42], [-1.94, 4.7, 13.67], [0.0, 3.59, 14.33], [0.0, 0.96, 15.44], [0.0, 6.75, 16.1], [-1.94, 4.91, 16.35], [0.0, 3.07, 16.61], [3.88, 8.86, 17.27], [0.0, 6.23, 18.37], [-1.94, 5.12, 19.04], [0.0, 3.27, 19.29], [3.88, 8.33, 19.54], [0.0, 0.32, 20.21], [-1.97, 4.53, 21.3], [-0.01, 3.44, 21.97], [3.81, 8.54, 22.38], [-1.96, 6.65, 22.51], [-0.01, 5.5, 23.07], [-0.04, 2.94, 24.25], [3.87, 8.73, 24.91], [1.86, 6.95, 24.88], [0.08, 5.13, 25.34], [-1.82, 3.9, 26.19], [0.9, 2.38, 39.42], [-3.98, 5.83, 39.42], [2.82, 3.75, 38.48], [-0.09, 0.3, 38.48], [-3.07, 7.84, 38.21], [-0.02, 11.29, 38.21], [-1.17, 9.24, 37.4], [-1.92, 5.79, 37.41], [-4.79, 7.49, 36.31], [1.71, 4.04, 36.31], [-2.96, 8.92, 35.4], [-0.13, 12.37, 35.39], [-3.0, 6.04, 35.07], [-0.08, 9.49, 35.06], [-1.15, 7.44, 34.14], [-1.93, 10.89, 34.14], [0.99, 12.56, 33.15], [1.75, 2.2, 33.15], [-2.99, 7.05, 32.23], [-0.02, 3.62, 32.08], [2.8, 4.19, 31.89], [-0.07, 7.63, 31.87], [-1.2, 5.62, 30.93], [-1.88, 9.06, 31.0], [1.07, 3.92, 29.73], [-4.06, 7.43, 29.86], [3.01, 5.28, 28.98], [-0.16, 1.89, 29.0], [-2.89, 9.38, 28.79], [-0.12, 5.93, 28.68], [-0.88, 10.73, 28.0], [-2.01, 7.29, 27.73], [0.9, 9.28, 39.42], [1.85, 5.83, 39.42], [-3.0, 3.75, 38.48], [-0.09, 7.2, 38.48], [2.76, 7.84, 38.21], [-0.02, 4.39, 38.21], [-1.17, 2.33, 37.4], [3.9, 5.79, 37.41], [1.03, 7.49, 36.31], [1.71, 10.95, 36.31], [2.86, 8.92, 35.4], [-0.13, 5.47, 35.39], [2.82, 6.04, 35.07], [-0.08, 2.59, 35.06], [4.67, 7.44, 34.14], [-1.93, 3.99, 34.14], [0.99, 5.65, 33.15], [1.75, 9.1, 33.15], [2.8, 7.05, 32.24], [-0.09, 10.51, 32.22], [-2.98, 4.2, 31.9], [-0.01, 0.74, 31.89], [4.58, 5.64, 31.04], [-1.85, 2.14, 31.04], [0.97, 10.76, 29.96], [1.78, 7.22, 29.85], [-3.07, 5.32, 29.08], [-0.07, 8.66, 28.99], [2.76, 9.33, 28.95], [-0.07, 12.89, 28.91], [-1.35, 3.89, 27.97], [3.9, 7.37, 27.82]], "largest_force_eV_per_A": 0.024}, "run_times": ["structure search with the learned potential PET-MAD and D3 (169 atoms): 284 s on 16 vCPUs (AMD EPYC).", "r²SCAN+rVV10 potentials and edges of a bulk crystal in our DFT code (5 atoms): 10 s on 16 vCPUs (Intel Xeon).", "HSE06 band edges of a bulk crystal in our DFT code (5 atoms): 28 s on 16 vCPUs (Intel Xeon).", "r²SCAN+rVV10 relaxation of a slab in our DFT code, 3 runs (64 to 169 atoms): 98 to 1,261 s each on 16 vCPUs (Intel Xeon).", "r²SCAN+rVV10 single point of a slab in our DFT code (169 atoms): 607 s on 60 vCPUs (Intel Xeon).", "r²SCAN+rVV10 single point of a slab in our DFT code, 2 runs (64 to 105 atoms): 88 to 195 s each on 16 vCPUs (AMD EPYC, Intel Xeon)."]}